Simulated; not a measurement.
{"property": "ideal tensile strength", "host": "ZrC", "host_structure": "rock-salt", "load": "tension along [1 0 0]", "series": ["Ideal strengths of rock-salt ZrC", "The ideal strength of rock-salt crystals in tension along [1 0 0]"], "definition": "The crystal is stretched along [1 0 0], which is z, with its atoms and the other five stresses relaxed. The x axis is along [0 1 0]. The ideal strength is the first peak of the true stress against the engineering strain, along a path that keeps the cell's periodicity and the symmetry that the load leaves. It is an upper bound for a crystal with no defects, and real ones usually fail far below it.", "method": "r²SCAN, PBEsol and RPBE each relaxed the crystal and followed its own path, in VASP 6.6.1 (a patched build), in a cell of 2 atoms with 5,832 k-points and Methfessel–Paxton smearing of 0.2 eV. All values are from plane waves to 600 eV and the PAW datasets Zr_sv_GW and C_GW_new. Stresses were corrected for the basis's Pulay stress. An optimiser of ours relaxed whatever the load's symmetry leaves free, until what was left should change the stress by about 1% or 0.02 GPa, though a point, even the peak, can be some 6% high where the crystal is about to give way. The highest point was then nudged, within that symmetry, and relaxed again more tightly. A fall of under 2% or 0.12 GPa isn't counted as a peak. The peak is the highest calculated point, so its strain can be off by half a step, and its stress can be about 2% low. The runs had no spin, and at the highest stress a start from parallel moments found no lower state. r²SCAN's path was tested near its highest stress, and further back if it was unstable there. The test took the phonons by finite displacements (Phonopy), at the 16 wavevectors of a supercell of 32 atoms with 216 k-points, and long waves in every direction from the elastic constants under that stress. It misses instabilities at other wavevectors, and any that has healed by that strain. Wavevectors are in the conventional cell's reciprocal vectors. A long wave's stiffness isn't given where a phonon at Γ is imaginary. There is no spin–orbit coupling, zero-point motion or temperature.", "known_errors": "On the cases calculated so far, the main method missed its check against published measurements, most of them taken from abstracts or at second hand: the limit in tension should be at least the strength of the best whiskers, nanowires and sheets, and was 2.4 times that at the median of 31 axes. But it was over 10% below in 5, mostly fcc metals along [1 1 0], whose measurements are themselves doubtful. Over all, the order was right in 84% of the pairs whose measurements differ by over 30%. In a sample of cases, a finer k-mesh with less smearing moved most peaks by under 1%, but several metals' by up to 7%. Where a curve pauses, the mesh can also decide whether that pause counts as the first peak, and so change the value severalfold. Single points in a second code, our DFT code, on the same structures gave most peak stresses within 2%, and all over 1 GPa within 6%. A metal's first slope is less certain than its peak. ", "peak_stress_GPa": {"r2SCAN": 30.7, "PBEsol": 33.3, "RPBE": 27.7}, "agreement": "The methods span 5.6 GPa, or 18% of their mean size.", "strain_at_the_peak_percent": {"r2SCAN": 20.0, "PBEsol": 20.0, "RPBE": 20.0}, "how_the_path_ends": {"r2SCAN, PBEsol and RPBE": "The stress passes through a smooth peak."}, "earlier_instability": "In r²SCAN the path becomes unstable at about 8.6% strain and 23.3 GPa, which is 76% of its highest stress, by a soft phonon at q = (0, 1, 0). Beyond that the crystal would leave this path. It may fail there, or turn into a less symmetric form that carries more, which wasn't followed.", "peak_stress_over_modulus_under_this_load_r2SCAN": 0.072, "unstrained_crystal": {"space_group": "Fm-3m (225)", "conventional_cell_to_which_the_indices_refer": {"r2SCAN": {"a_ang": 4.712}, "PBEsol": {"a_ang": 4.671}, "RPBE": {"a_ang": 4.734}}, "modulus_under_this_load_from_the_elastic_constants_r2SCAN_GPa": 429, "the_same_from_a_parabola_through_the_path's_first_three_points_r2SCAN_GPa": 426, "structure_r2SCAN": {"cell_ang": [[2.356, 2.356, 0.0], [0.0, 2.356, 2.356], [2.356, 0.0, 2.356]], "atoms_ang": ["Zr 0.000 0.000 0.000", "C 2.356 2.356 2.356"]}}, "path_r2SCAN": {"columns": ["strain_percent", "stress_GPa", "energy_meV_per_atom", "volume_change_percent", "strain_along_x_percent", "strain_along_y_percent", "the_Zr–C_bond_that_stretches_most_ang"], "rows": ["0.0 | 0.02 | 0.0 | 0.0 | 0.0 | 0.0 | 2.356", "1.0 | 4.09 | 1.7 | 0.6 | -0.2 | -0.2 | 2.38", "2.5 | 9.44 | 10.0 | 1.6 | -0.5 | -0.5 | 2.415", "5.0 | 16.6 | 36.4 | 3.2 | -0.9 | -0.9 | 2.474", "7.5 | 21.7 | 74.9 | 4.9 | -1.2 | -1.2 | 2.533", "10.0 | 25.4 | 122.0 | 6.7 | -1.5 | -1.5 | 2.592", "12.5 | 27.9 | 174.8 | 8.5 | -1.8 | -1.8 | 2.651", "15.0 | 29.5 | 231.3 | 10.3 | -2.0 | -2.0 | 2.709", "17.5 | 30.4 | 290.0 | 12.2 | -2.3 | -2.3 | 2.768", "20.0 | 30.7 | 349.5 | 14.2 | -2.4 | -2.4 | 2.827", "22.5 | 30.6 | 409.0 | 16.2 | -2.6 | -2.6 | 2.886", "25.0 | 30.1 | 467.8 | 18.3 | -2.7 | -2.7 | 2.945", "27.5 | 29.4 | 525.2 | 20.2 | -2.9 | -2.9 | 3.004"]}, "tests_of_stability_r2SCAN": {"columns": ["strain_percent", "lowest_phonon", "stiffness_of_the_softest_long_wave_GPa"], "rows": ["5.0 | 4.18 THz at q = (0, 1, 0) | 132.9", "7.5 | 2.26 THz at q = (0, 1, 0) | 109.7", "10.0 | 2.63i THz at q = (0, 1, 0) | 86.5", "15.0 | 5.74i THz at q = (0, 1, 0) | –"]}, "path_PBEsol_strain_percent_and_stress_GPa": "0.0 0.01; 1.0 4.34; 2.5 10.1; 5.0 17.7; 7.5 23.4; 10.0 27.5; 12.5 30.2; 15.0 32.0; 17.5 32.9; 20.0 33.3; 22.5 33.1; 25.0 32.5", "path_RPBE_strain_percent_and_stress_GPa": "0.0 0.0; 1.0 3.76; 2.5 8.69; 5.0 15.2; 7.5 19.9; 10.0 23.2; 12.5 25.4; 15.0 26.8; 17.5 27.5; 20.0 27.7; 22.5 27.4; 25.0 26.9", "at_the_highest_stress_r2SCAN": {"space_group": "I4/mmm (139)", "stresses_xx_yy_zz_yz_xz_xy_GPa_tension_positive": [0.0, 0.0, 30.7, 0.0, 0.0, 0.0], "bonds_in_the_cell_with_their_lengths_unstrained_and_here_ang": ["2 Zr–C: 2.36 to 2.83", "4 Zr–C: 2.36 to 2.30"], "structure": {"cell_ang": [[2.298, 2.298, 0.0], [0.0, 2.298, 2.827], [2.298, 0.0, 2.827]], "atoms_ang": ["Zr 0.000 0.000 0.000", "C 2.298 2.298 2.827"]}}, "run_times": ["r²SCAN relaxation of the crystal, in VASP (2 atoms): 137 s on 16 vCPUs (AMD EPYC).", "r²SCAN relaxations along the path, in VASP (2 atoms): 558 s on 16 vCPUs (AMD EPYC).", "r²SCAN single point at the peak, and a trial of moments, in VASP (2 atoms): 101 s on 16 vCPUs (AMD EPYC).", "r²SCAN phonons and stiffness of the unstrained crystal, in VASP (32 atoms): 1,185 s on 32 vCPUs (Intel Xeon).", "r²SCAN phonons and stiffness of the strained crystal, in VASP, 4 runs (32 atoms): 1,237 to 2,198 s each on 32 vCPUs (AMD EPYC, Intel Xeon).", "PBEsol relaxation of the crystal, in VASP (2 atoms): 30 s on 16 vCPUs (Intel Xeon).", "PBEsol relaxations along the path, in VASP (2 atoms): 261 s on 16 vCPUs (AMD EPYC).", "RPBE relaxation of the crystal, in VASP (2 atoms): 32 s on 16 vCPUs (AMD EPYC).", "RPBE relaxations along the path, in VASP (2 atoms): 261 s on 16 vCPUs (AMD EPYC)."]}